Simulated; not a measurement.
{"formula": "Cs4InAsCl12", "space_group": "P4/mmm", "property": "orbital make-up of the electronic states", "method": {"name": "r²SCAN+rVV10, with Löwdin's projections of the states", "program": "our DFT code", "known_error": "In our tests on 61 crystals, our DFT code and VASP agreed within 0.05 eV on a centre and 1 point on a share nine times in ten, but another choice of orbitals often changes a share by 10 to 60% of itself, and typically moves a centre by 0.1 eV, or by 0.3 for an early metal's d and 0.7 for a metal's p."}, "notes": ["Our DFT code projects the states on free atoms' orbitals, made orthogonal by Löwdin's method, and our own script averages over energy, so counts and shares are approximate.", "A shell's centre is the mean energy of the middle 80% of its filled states, over all its element's atoms, and its marks are the means around their 10% and 90% points. Its count includes its share of the bonds, so a formally empty shell has one too.", "Energies are from the valence-band top, and states are counted down to −17 eV. A shell may have gaps between its marks, so its centre is a mean and needn't be a level. Weight in a distant band can pull a mark far out, and the centre too.", "The shares of the highest filled and the lowest empty state are means over any states that are degenerate with them. Those within 0.3 eV can differ, since a flatter band nearby can outweigh that state.", "The rest of the states lies in shells that aren't named, such as most elements' outer s, or in no orbital, as between the atoms. Most metals' empty p shells aren't projected on, so their neighbours' counts and shares take in part of that weight.", "The empty d shell of Cs isn't projected on, so the other atoms' shares take in part of that weight.", "These states are calculated without spin–orbit coupling, which would split Cs 5p and In 5p."], "caution": "The crystal's structure or ground state is in some doubt; see the notes after the results.", "structure": {"cell": {"a": 7.293, "c": 9.978}, "sites": [["Cs", "4i", 0, 0.5, 0.2345], ["In", "1a", 0, 0, 0], ["As", "1d", 0.5, 0.5, 0.5], ["Cl", "2g", 0, 0, 0.2567], ["Cl", "2h", 0.5, 0.5, 0.2731], ["Cl", "4j", 0.2448, 0.2448, 0], ["Cl", "4k", 0.279, 0.279, 0.5]], "relaxed_in": "r²SCAN+rVV10", "starting_structure": "a guess, made by putting other elements into another crystal's structure, and relaxing or resizing it with learned potentials"}, "values": {"filled_shells": {"Cs 5p": {"electrons_per_atom": 6.0, "centre_eV": -6.02, "lower_mark_eV": -6.2, "upper_mark_eV": -5.5}, "In 5s": {"electrons_per_atom": 0.8, "centre_eV": -5.46, "lower_mark_eV": -13.7, "upper_mark_eV": -4.1}, "In 5p": {"electrons_per_atom": 1.4, "centre_eV": null, "lower_mark_eV": null, "upper_mark_eV": -1.9}, "As 4s": {"electrons_per_atom": 0.8, "centre_eV": -10.23, "lower_mark_eV": -10.3, "upper_mark_eV": -10.2}, "As 4p": {"electrons_per_atom": 2.5, "centre_eV": null, "lower_mark_eV": null, "upper_mark_eV": -5.4}, "Cl 3p": {"electrons_per_atom": 5.5, "centre_eV": -1.6, "lower_mark_eV": -4.2, "upper_mark_eV": -0.3}}, "shares_within_0.3_eV_of_the_valence_band_top_percent": {"Cl 3p": 98, "the rest": 2}, "shares_within_0.3_eV_of_the_conduction_band_bottom_percent": {"Cl 3p": 70, "As 4s": 27, "the rest": 3}, "shares_of_the_highest_filled_state_percent": {"Cl 3p": 100}, "shares_of_the_lowest_empty_state_percent": {"Cl 3p": 67, "As 4s": 27, "In 5s": 1, "the rest": 5}}, "ground_state": {"method": "r²SCAN+rVV10", "program": "our DFT code", "energy_above_hull_meV_per_atom": 0, "magnetic_order": "none"}, "notes_on_the_results": {"notes": ["Part of In 5p lies far down, among the s bands, which pull its lower mark down to −13.4 eV, and can pull its centre too, which comes out at −6.70 eV, so neither is given as a value.", "Part of As 4p lies far down, among the s bands, which pull its lower mark down to −15.3 eV, and can pull its centre too, which comes out at −8.15 eV, so neither is given as a value.", "The highest energy at which Cs 5p holds most of the states is −5.86 eV, and the next band begins 0.30 eV above that.", "The remaining notes are on the crystal's structure and ground state.", "At its size, the gap in r²SCAN+rVV10 is typically 20 to 40% too narrow, by our tests, and can be under half the real one."]}, "run_times": {"this_property": ["Our DFT code, r²SCAN+rVV10 single point with density of states (18 atoms, 48 k-points, 384-point k-mesh for the density of states): 22 s on 16 vCPUs (AMD EPYC)."]}}